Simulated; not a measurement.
{"reaction": "WF6 + cyclo[NHSiH2NHSiH2] → W(NHSiH2NHSiH2F)F5", "site": "cyclo[NHSiH2NHSiH2] stands for a silazane ring of two Si. The surface is silicon nitride.", "what": "Exchange, which opens the ring. It breaks W–F and Si–N, and makes W–N and Si–F.", "about": "In area-selective deposition, unwanted growth often starts at a few sites or flaws of the surface that should stay bare. This is one first reaction at such a site, of a precursor, a fragment of one, an inhibitor, a co-reactant or a by-product. The second reactant is a small molecule that stands for one site of a surface, and its other groups only cap the bonds that would go on into the solid. It's free in the gas, so it lacks the solid's stiffness, crowding and neighbouring sites, and a cap that bends round and binds can set a value or a trend. Each molecule is taken as a monomer, though some dimerise, as many of Al's do. The entropies and rates are those of two free molecules, so they don't give a chance of sticking to a surface. The reaction was listed by rule, so the same pair may react faster in another way, and its molecules may never have been made. A complex may be held by a cap, and needn't be the lowest. Formulas show which atoms were joined at the start, and no multiple bonds.", "method": {"program": "PySCF 2.15.1, in Gaussian basis sets with density fitting. Elements beyond Kr have scalar-relativistic core potentials, and lighter ones no relativity.", "search": "The learned potential OrbMol-v2 searched each molecule's shapes, conformers and spins. It sought the path from random guesses with the bonds half made, and by drawing the free molecules together, and followed each saddle down on both sides. Isomers of one complex are taken to interconvert freely.", "structures": "The lowest few forms of each molecule and the lowest path's saddles were relaxed in ωB97X-D3(BJ), in def2-TZVP with def2-SVP on C and H. So were that path's intermediates, and the reactants' complex and the deepest one where the potential binds them by over 34 kJ/mol, in one whole spin. That functional also gave the harmonic vibrations (by finite differences), the dipoles, the Mayer bond orders and the Hirshfeld charges, whose free atoms are spherical, spin-restricted Hartree–Fock ones.", "energies": "Single points on those structures in def2-TZVPD, with no counterpoise correction. ωB97M-V is the main method, and each molecule has the spin that is lowest in it. Open shells are unrestricted, and so is a singlet saddle, pair's complex or molecule with a partly filled d shell, where ωB97X-D3(BJ) finds that lower. Those states were tested for stability only in that functional, from which the others start. The d⁰ molecules of Cr, Ru and Os were tested too, unless a doubt says otherwise, but are taken as open shells only where all four functionals prefer that by 8 kJ/mol or more, since exact exchange favours it. Other singlet molecules are restricted and untested. r²SCAN has no exact exchange, and usually puts barriers too low. Spin–orbit coupling is left out, but for the levels of free O, OH and halogen atoms, which are from separate first-order PBE0 runs in our DFT code.", "thermal_terms": "Ideal gases at 1 bar, of rigid rotors with unscaled harmonic vibrations, each in one conformer. The entropy of modes under about 100 cm⁻¹ is damped by Grimme's formula. All the methods share these terms.", "rates": "Transition-state theory from the free reactants over each saddle, with Eckart's tunnelling. That is in series with their meeting, as hard spheres 5 Å across, and with the products' parting, by detailed balance with such a meeting (or for a single product, with its falling apart at kT/h). They're forward rates, in the limit of high pressure, with any complex in a steady state. An error of 10 kJ/mol changes one eightfold at 300 °C. The shared entropies' error can be tenfold too, and isn't in the spread."}, "known_errors": ["Against measurements on small molecules, ωB97M-V missed three of our five marks. Its reaction enthalpies are off by 7 kJ/mol on average (8%) in 27 cases with no transition metal, which passed, and by 20 (24%) in 14 with one, which missed. Its 16 rates of abstraction are off threefold on average, which passed. Its 12 other rates are off twentyfold, and their changes between like cases by 106%, which missed. The worst are its only two of transition metals: Ti(NMe2)4 with NH3 is ten million times too slow, for no known reason, and Fe(CO)4 with H2, which changes spin, 20,000 times too fast. Its 20 activation energies are off by 7 kJ/mol (42%), which missed. In that order CCSD(T), which lacks that Ti case, is off by 6%, 16%, elevenfold, eightfold and 21%. Four more cases have no calculated rate. Nearly all the rates are of silanes and germanes, and none is of Mo, W, Ru, Rh or Ir, nor of an exchange between centres, a silylation, an addition to an oxo or a transfer of O.", "In 47 random cases with a rate, most of them small, a separate search from other random starts gave one over ten times higher in 1 (2%), by 300,000 times, and over ten times lower in 2.", "DFT refines only the potential's lowest saddle for a stage, unless that fails. ", "No site's model was checked against a measurement on a surface. So a small difference between two sites may be chance."], "molecules": {"WF6": {"spin": "singlet", "reacting_bonds": ["W–F 1.84 Å, order 1.09"], "charges_e": ["W +0.99"], "dipole_D": 0.0, "symmetry_number": 24}, "cyclo[NHSiH2NHSiH2]": {"spin": "singlet", "reacting_bonds": ["Si–N 1.73 Å, order 1.05"], "charges_e": ["Si +0.42"], "dipole_D": 0.0, "symmetry_number": 4}, "W(NHSiH2NHSiH2F)F5": {"spin": "singlet", "reacting_bonds": ["W–N 1.92 Å, order 1.33", "Si–F 1.60 Å, order 1.10"], "charges_e": ["W +0.93", "Si +0.45"], "dipole_D": 2.56, "symmetry_number": 1}}, "the_parted_bond_in_the_product": "W–F 5.97 Å, order 0.00", "reaction_enthalpy_at_298_K_kJ_mol": {"ωB97M-V": -135.1, "PW6B95-D3(BJ)": -136.2, "PBE0-D3(BJ)": -135.6, "r²SCAN-D4": -132.6, "range": "3.6 kJ/mol, 3% of their mean size", "signs": "agree"}, "of_which_zero_point_kJ_mol": 5.6, "reaction_entropy_at_298_K_J_mol_K": -129.6, "ωB97M-V_reaction_free_energy_at_1_bar_kJ_mol": {"100 °C": -85.3, "200 °C": -70.4, "300 °C": -55.4, "400 °C": -40.4}, "paths": [{"whole_spin": "singlet", "tries": 128, "path": "The lowest found. A lower one may exist.", "stages": [{"saddle_between": "the reactants' complex and the product, by descents on the potential, whose saddle is like this one", "imaginary_mode_cm-1": "105i", "enthalpy_over_the_free_reactants_at_298_K_kJ_mol": {"ωB97M-V": -5.1, "PW6B95-D3(BJ)": -8.6, "PBE0-D3(BJ)": -0.1, "r²SCAN-D4": -3.6, "range": "8.5 kJ/mol, of values near zero", "signs": "too near zero to tell"}, "of_which_zero_point_kJ_mol": 11.9, "entropy_at_298_K_J_mol_K": -182.0, "parting": ["W–F 2.06 Å, order 0.56", "Si–N 1.90 Å, order 0.74"], "forming": ["W–N 2.14 Å, order 0.69", "Si–F 1.96 Å, order 0.43"], "charge_on_the_first_reactants_atoms_e": -0.09, "structure_Å": "W 0.00 0.00 0.00; F 1.10 -0.29 1.46; F 1.27 1.61 0.10; F -0.99 0.98 1.23; F -1.71 -0.49 -0.57; F 1.10 -0.28 -1.47; F 0.03 -1.85 0.08; N -0.58 1.59 -1.31; H -1.32 2.09 -0.83; Si 0.99 2.63 -1.55; H 2.47 2.57 -1.61; H 0.57 3.91 -0.93; N 0.56 2.43 -3.24; H 1.15 2.61 -4.04; Si -0.82 1.46 -3.08; H -0.75 0.07 -3.58; H -2.14 2.05 -3.43"}]}], "rates": {"°C": [100, 200, 300, 400], "log10_rate_constant_cm3_per_molecule_and_s": {"ωB97M-V": [-15.3, -15.3, -15.3, -15.2], "PW6B95-D3(BJ)": [-14.8, -14.9, -14.9, -15.0], "PBE0-D3(BJ)": [-16.0, -15.8, -15.7, -15.6], "r²SCAN-D4": [-15.5, -15.4, -15.4, -15.4], "range": [1.2, 0.9, 0.8, 0.6]}, "ωB97M-V_log10_chance_per_collision": [-5.7, -5.8, -5.8, -5.8], "ωB97M-V_limited_at_300_°C_by": "a saddle", "ωB97M-V_tunnelling_factor_at_the_highest_saddle": [1.0, 1.0, 1.0, 1.0]}, "doubts": ["Some of these results are doubtful; see the notes after them."], "notes_on_the_results": {"doubts": ["cyclo[NHSiH2NHSiH2] has an imaginary mode, of 164i cm⁻¹, which is counted as real. A lower structure may lie near.", "Its highest saddle lies below the free reactants in electronic energy, where transition-state theory overstates the rate. No barrier was sought on the way into the complex before it."]}, "run_times": ["search over shapes, conformers and spins, with the learned potential OrbMol-v2, 3 runs (7 to 17 atoms): 21 to 98 s each on 4 vCPUs (AMD EPYC, Intel Xeon).", "ωB97X-D3(BJ) relaxations and vibrations, and single points in four functionals, in PySCF, 2 runs (7 to 10 atoms): 187 to 278 s each on 8 vCPUs (AMD EPYC).", "ωB97X-D3(BJ) relaxations and vibrations, and single points in four functionals, in PySCF (17 atoms): 3,203 s on 16 vCPUs (AMD EPYC).", "search for a reaction's path, with the learned potential OrbMol-v2, 2 runs (17 atoms): 443 to 563 s each on 16 vCPUs (AMD EPYC).", "ωB97X-D3(BJ) saddle search and vibrations, and single points in four functionals, in PySCF (17 atoms): 1,341 s on 16 vCPUs (AMD EPYC)."]}